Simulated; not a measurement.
{"formula": "Nb6Ru5Ir", "space_group": "Cm", "property": "plasma frequency and Fermi velocity", "method": {"name": "r²SCAN", "program": "The DFT code and BoltzTraP2 26.3.1", "known_error": "In our tests on 28 metals, its plasma frequencies missed the measured ones by 13% in the median and were mostly too high, most of all in the magnets Fe and FeSn, at 1.7 and 2.6 times the measured."}, "notes": ["BoltzTraP2 interpolated the bands from 2240 irreducible k-points. The sums over the Fermi surface are at 300 K, without spin–orbit coupling. The plasma frequency is Drude's, unscreened. All electrons are taken to have one mean free path λ, which isn't calculated. Correlations that make electrons heavier are left out."], "values": {"plasma_frequency_eV": 3.56, "rms_fermi_velocity_1e5_m_per_s": 4.0, "resistivity_times_mean_free_path_1e-16_ohm_m2": 17.8, "lowest_plasma_frequency_eV": 2.8, "highest_plasma_frequency_eV": 4.51, "resistivity_times_mean_free_path_along_best_axis_1e-16_ohm_m2": 11.2, "resistivity_times_mean_free_path_along_worst_axis_1e-16_ohm_m2": 27.2}, "structure": {"cell": {"a": 14.346, "b": 4.32, "c": 7.013, "beta": 119.1}, "sites": [["Nb", "2a", 0, 0, 0], ["Nb", "2a", 0.0089, 0, 0.513], ["Nb", "2a", 0.3199, 0, 0.3257], ["Nb", "2a", 0.3625, 0, 0.8609], ["Nb", "2a", 0.6427, 0, 0.1424], ["Nb", "2a", 0.6936, 0, 0.6893], ["Ru", "2a", 0.1712, 0, 0.4418], ["Ru", "2a", 0.1743, 0, 0.9037], ["Ru", "2a", 0.5028, 0, 0.2914], ["Ru", "2a", 0.5054, 0, 0.7185], ["Ru", "2a", 0.837, 0, 0.5586], ["Ir", "2a", 0.8365, 0, 0.116]], "relaxed_in": "r²SCAN", "starting_structure": "a guess, made by putting other elements into another crystal's structure, and relaxing or resizing it with learned potentials"}, "ground_state": {"method": "r²SCAN", "program": "dft", "energy_above_hull_meV_per_atom": 0, "magnetic_order": "none"}, "notes_on_the_results": {"notes": ["The plasma frequency is 4.51 eV along b, 3.14 at 7° from the normal to the bc plane and 2.80 at 7° from c, with a root mean square of 3.56. On their own k-mesh, these sums have 0.48 states per eV and atom at the Fermi level.", "The resistivity times λ is 11.2 × 10⁻¹⁶ Ω m² along b, 23.6 at 10° from c and 27.2 at 10° from the normal to the bc plane, with a harmonic mean of 17.8."]}, "run_times": {"this_property": ["r²SCAN single point with band energies, 9 runs (12 atoms, 240 k-points): from 16 s (bands at 112 k-points) to 50 s (bands at 783 k-points) on 16 vCPUs (AMD EPYC), summing to 5.7 min.", "BoltzTraP2, band interpolation and Boltzmann transport, 4 runs (12 atoms, 7 bands): from 5 s (112 irreducible k-points) to 33 s (2,240 irreducible k-points) on 4 vCPUs (AMD EPYC), summing to 51 s.", "Together these used 94 vCPU-minutes."]}}